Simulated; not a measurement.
{"material": "R-3m Pt₃Te₄(0001) on P4/nmm LaCuOS(001)", "family": "metals on semiconductors and insulators", "design": {"substrate": "LaCuOS", "film": "Pt3Te4", "fit": 1}, "method": "One abrupt interface between two stoichiometric slabs in vacuum, at 0 K, with the film strained to the substrate. Indices are on the axes of each space group's standard setting. Each crystal was relaxed beforehand in r²SCAN+rVV10 in VASP. The learned potential PET-MAD ranked its faces and endings, and with D3 chose the arrangement, and but for magnetic metals and some other magnets set the film's thinning and inner displacements and each slab's far face, which DFT holds as they are. r²SCAN+rVV10 in our DFT code (PAW, 480 eV, dipole correction) relaxed up to 6 Å on each side of the interface, and the same atoms of each slab alone, for up to three pairs of endings. The values are those of the pair with the highest work of separation less the cost of its two cuts, which is the potential's less what the bare slabs gain in DFT. Band edges are those of the unstrained bulk crystals in HSE06, plus any spin–orbit shift from r²SCAN in VASP, lined up by the atoms' potentials in each slab's middle, and followed to the interface along any field there.", "check_against_measurements": {"summary": "The barriers were compared with published measurements on 249 pairs, whatever face was measured and with a pair's two barriers related by its measured gap, and were 0.45 eV off for electrons and 0.53 for holes (root mean square), with the largest misses on wide gaps. Their differences between two substrates under one metal beat predicting none, though for electrons only narrowly without the gaps of over 5 eV, but those between two metals on one substrate didn't: they were 0.44 eV off against 0.38, though 70% of those measured at 0.2 eV or more had the right sign. The works were compared with those of 62 pairs, mostly from liquid drops on ceramics or glass and then raised by 28% (the median by which the solid metals' calculated surface energies exceed their liquids' measured surface tensions), and were 0.76 J/m² too high on average, most of all on nitrides, SiC and diamond, and their differences were worse than predicting none (1.04 against 0.54 J/m²). The dipole is unchecked. Where two metals' barriers were calculated to differ by 0.65 eV or more, the measured difference was typically a third of that, so a ranking of metals is the calculation's, and may not hold in real contacts. The 25 electron barriers that were calculated at 0.6 eV or less, with 1.5 eV or more for holes, were 0.5 eV too low on average. About a fifth of the library was added after this comparison: most of its magnets, ordered alloys and semimetals, every crystal of over 24 atoms, and those with Pr, Nd or a noble gas. Eleven electron barriers with those metals, seven of them Cr's, were then 0.77 eV off, or 0.43 without Cr on BN, which was 2.2 eV too low. Three more were stopped unfinished.", "properties": {"electron barrier": {"bar": "missed, with an error in a change of substrate of 0.63 eV, against a bar of 0.40 and 1.31 for predicting no change", "least_change_taken_as_resolved": "0.65 eV"}, "hole barrier": {"bar": "missed, with an error in a change of substrate of 0.80 eV, against a bar of 0.40 and 1.71 for predicting no change", "least_change_taken_as_resolved": "0.8 eV"}}, "failed": {"a barrier's change between two metals on one substrate": "an error of 0.44 eV, against a bar of 0.40 and 0.38 for predicting no change", "work of separation": "an error in a change of 1.04 J/m², against a bar of 0.45 and 0.54 for predicting no change"}}, "known_limit": "Against measurements of liquid metals on crystals with a gap, this method's works of separation did worse than predicting no change. They are those of ideal, clean faces, and can be many times the measured ones, above all on diamond, SiC and nitrides.", "warnings": ["Nothing tests how far the two crystals would react in time, or whether this interface could be grown. Other faces, endings or oxygen contents can give very different values."], "caution": "Some of these results are doubtful; see the notes after them.", "substrate": {"formula": "LaCuOS", "space_group": "P4/nmm", "lattice_lengths_A": [3.965, 3.965, 8.464], "face": "(001)", "cells_in_the_ending": 1, "outer_planes_before_relaxing": "Cu, S at 1.3 Å, La at 3.0 Å (the cut goes through a plane of Cu₂, and leaves it partly filled, with Cu)", "on_the_relaxed_bare_face": "each element's outermost atom lies at a depth of 0.0 Å for Cu, 0.8 Å for S, 2.5 Å for La and 3.8 Å for O", "hse06_gap_eV": 2.86, "r2scan_rvv10_gap_without_spin_orbit_coupling_eV": 1.91, "spin_orbit_coupling_included": true, "bare_ionisation_energy_eV": 5.01, "bare_electron_affinity_eV": 2.15}, "film": {"formula": "Pt3Te4", "space_group": "R-3m", "lattice_lengths_A": [3.997, 3.997, 36.232], "face": "(0001)", "cells_in_the_ending": 1, "outer_planes_before_relaxing": "Te, Pt at 1.2 Å, Pt at 2.7 Å", "on_the_relaxed_bare_face": "each element's outermost atom lies at a depth of 0.0 Å for Te and 1.3 Å for Pt", "note": "The lattice lengths are the unstrained crystal's, and the bare levels the strained film's.", "bare_work_function_eV": 4.71}, "fit": "6 cells of Pt₃Te₄(0001) on 5 of LaCuOS(001), with [1-210] along [100], in 78.6 Å² and 162 atoms; the film is strained by −0.8% and −4.6% in the plane and +4.5% along its normal", "values": {"electron_barrier_eV": 2.26, "hole_barrier_eV": 0.59, "work_of_separation_J_per_m2": 0.87, "shortest_distance_across_A": 2.46, "interface_dipole_eV": 0.29}, "standard_errors": {"electron_barrier_eV": 0.2, "hole_barrier_eV": 0.2, "interface_dipole_eV": 0.2}, "definitions": {"electron_barrier_eV": "The substrate's conduction edge less the Fermi level.", "hole_barrier_eV": "The Fermi level less the substrate's valence edge.", "work_of_separation_J_per_m2": "The energy to part the interface into two relaxed slabs, with the film still strained.", "shortest_distance_across_A": "The shortest distance between an atom of the substrate and one of the film.", "interface_dipole_eV": "How far joining raises the film's levels against the substrate's, from where a common vacuum level puts them.", "standard_errors": "Rough allowances for tied endings, a field in a slab, charge in r²SCAN's bands or a semimetal's gap on the k-mesh. They aren't statistical, and leave out the method's own error."}, "search": ["the learned potential PET-MAD, with D3's dispersion, relaxed 32 placings of 2 pairs of endings, and has a work of separation of 1.00 J/m² for this one", "LaCuOS ends, before relaxing and in one cell of its face, in Cu, S at 1.3 Å, La at 3.0 Å (the cut goes through a plane of Cu₂, and leaves it partly filled, with Cu)", "Pt₃Te₄ ends, before relaxing and in one cell of its face, in Te, Pt at 1.2 Å, Pt at 2.7 Å"], "other_endings": ["in the same DFT with Pt₃Te₄ ending in Te, Pt at 1.4 Å, Te at 2.8 Å, which ranks 0.11 J/m² behind: electron barrier 2.25 eV, hole barrier 0.61 eV, dipole +0.22 eV and work of separation 0.75 J/m², with a bare work function of 4.62 eV for Pt₃Te₄ and Te–Cu nearest across (its joined cell's furthest atom, of Cu, moved 0.48 Å; less sure, for charge in r²SCAN's own bands)"], "bonding": "shortest distance across 2.46 Å (Te–Cu, the film's atom first); contacts within 1.17 times their covalent radii and 0.7 Å of both atoms' shortest: Te–Cu 8.9 per nm² at 2.46–2.79 Å", "structure": {"cell_A": [[3.965, 0.0, 0.0], [0.0, 19.823, 0.0], [0.0, 0.0, 50.4]], "symbols": "Cu S La O O La S Cu Cu S La O O La S Cu Cu S La O O La S Cu Cu S La O O La S Cu Cu S La O O La S Cu Cu S La O O La S Cu Cu S La O O La S Cu Cu S La O O La S Cu Cu S La O O La S Cu Cu S La O O La S Cu Cu S La O O La S Cu Cu S La O O La S Cu Cu S La O O La S Cu Cu S La O O La S Cu Cu S La O O La S Cu Te Pt Te Te Pt Pt Te Te Pt Te Te Pt Pt Te Te Pt Te Te Pt Pt Te Te Pt Te Te Pt Pt Te Te Pt Te Te Pt Pt Te Te Pt Te Te Pt Pt Te", "substrate_atoms": 120, "positions_from_the_learned_potential_A": [[3.96, 19.81, 6.86], [0.0, 1.97, 7.65], [1.98, 0.0, 9.4], [0.0, 0.0, 10.64], [1.98, 1.98, 10.66], [0.0, 1.98, 11.92], [1.98, 0.0, 13.51], [0.0, 0.0, 14.86], [1.98, 1.98, 14.86], [0.0, 1.98, 16.21], [1.98, 0.0, 17.83], [0.0, 0.0, 19.09], [1.98, 1.98, 19.09], [0.0, 1.98, 20.36], [1.98, 0.0, 21.98], [0.0, 0.0, 23.32], [1.98, 1.98, 23.32], [0.0, 1.98, 24.67], [1.98, 0.01, 26.34], [0.0, 0.0, 27.57], [1.98, 1.98, 27.61], [3.96, 1.99, 28.86], [1.98, 0.02, 30.57], [1.98, 2.03, 31.51], [3.96, 3.95, 6.86], [0.0, 5.94, 7.65], [1.98, 3.97, 9.4], [0.0, 3.96, 10.64], [1.98, 5.95, 10.66], [0.0, 5.95, 11.92], [1.98, 3.96, 13.51], [0.0, 3.96, 14.86], [1.98, 5.95, 14.86], [0.0, 5.95, 16.21], [1.98, 3.96, 17.83], [0.0, 3.96, 19.09], [1.98, 5.95, 19.09], [0.0, 5.95, 20.36], [1.98, 3.96, 21.98], [0.0, 3.96, 23.32], [1.98, 5.95, 23.32], [0.0, 5.95, 24.67], [1.97, 3.96, 26.34], [0.0, 3.96, 27.56], [1.98, 5.94, 27.57], [3.96, 5.95, 28.87], [1.97, 4.04, 30.48], [1.97, 5.99, 31.67], [3.96, 7.92, 6.86], [0.0, 9.9, 7.65], [1.98, 7.93, 9.4], [0.0, 7.93, 10.64], [1.98, 9.91, 10.66], [0.0, 9.91, 11.92], [1.98, 7.93, 13.51], [0.0, 7.93, 14.86], [1.98, 9.91, 14.86], [0.0, 9.91, 16.21], [1.98, 7.93, 17.83], [0.0, 7.93, 19.09], [1.98, 9.91, 19.09], [0.0, 9.91, 20.36], [1.98, 7.93, 21.98], [0.0, 7.93, 23.32], [1.98, 9.91, 23.32], [0.0, 9.91, 24.67], [1.98, 7.9, 26.29], [0.0, 7.91, 27.52], [1.98, 9.91, 27.51], [3.96, 9.92, 28.75], [1.98, 7.88, 30.42], [1.98, 9.91, 31.21], [3.96, 11.88, 6.86], [0.0, 13.87, 7.65], [1.98, 11.89, 9.4], [0.0, 11.89, 10.64], [1.98, 13.88, 10.66], [0.0, 13.88, 11.92], [1.98, 11.89, 13.51], [0.0, 11.89, 14.86], [1.98, 13.88, 14.86], [0.0, 13.88, 16.21], [1.98, 11.89, 17.83], [0.0, 11.89, 19.09], [1.98, 13.88, 19.09], [0.0, 13.88, 20.36], [1.98, 11.89, 21.98], [0.0, 11.89, 23.32], [1.98, 13.88, 23.32], [0.0, 13.88, 24.67], [1.98, 11.91, 26.28], [0.0, 11.9, 27.49], [1.98, 13.89, 27.54], [3.96, 13.87, 28.83], [1.98, 11.92, 30.35], [1.98, 13.82, 31.57], [3.96, 15.85, 6.86], [0.0, 17.83, 7.65], [1.98, 15.86, 9.4], [0.0, 15.86, 10.64], [1.98, 17.84, 10.66], [0.0, 17.84, 11.92], [1.98, 15.86, 13.51], [0.0, 15.86, 14.86], [1.98, 17.84, 14.86], [0.0, 17.84, 16.21], [1.98, 15.86, 17.83], [0.0, 15.86, 19.09], [1.98, 17.84, 19.09], [0.0, 17.84, 20.36], [1.98, 15.86, 21.98], [0.0, 15.86, 23.32], [1.98, 17.84, 23.32], [0.0, 17.84, 24.67], [1.98, 15.86, 26.32], [0.0, 15.87, 27.55], [1.98, 17.85, 27.59], [3.96, 17.83, 28.84], [1.98, 15.78, 30.45], [1.98, 17.81, 31.45], [0.01, 13.54, 43.54], [1.99, 14.61, 42.06], [1.99, 12.37, 40.62], [0.01, 13.37, 37.72], [1.99, 14.48, 36.46], [0.01, 15.61, 35.03], [0.01, 13.5, 33.5], [1.99, 10.23, 43.54], [0.01, 11.3, 42.06], [0.01, 9.07, 40.62], [1.99, 10.1, 37.64], [0.01, 11.17, 36.32], [1.99, 12.32, 34.86], [1.99, 10.04, 33.69], [0.01, 6.93, 43.54], [1.99, 8.0, 42.06], [1.99, 5.76, 40.62], [0.01, 6.86, 37.73], [1.99, 7.82, 36.36], [0.01, 8.88, 34.86], [0.01, 6.62, 33.51], [1.99, 3.63, 43.54], [0.01, 4.7, 42.06], [0.01, 2.46, 40.62], [1.99, 3.61, 37.86], [0.01, 4.6, 36.47], [1.99, 5.57, 34.89], [1.99, 3.16, 33.86], [0.01, 0.32, 43.54], [1.99, 1.39, 42.06], [1.99, 18.98, 40.62], [0.01, 0.18, 38.01], [1.99, 1.27, 36.74], [0.01, 2.24, 35.21], [0.01, 0.04, 33.83], [1.99, 16.84, 43.54], [0.01, 17.91, 42.06], [0.01, 15.67, 40.62], [1.99, 16.67, 37.9], [0.01, 17.78, 36.65], [1.99, 18.91, 35.22], [1.99, 16.76, 33.82]], "relaxed_positions_A": [[3.96, 19.81, 6.86], [0.0, 1.97, 7.65], [1.98, 0.0, 9.4], [0.0, 0.0, 10.64], [1.98, 1.98, 10.66], [0.0, 1.98, 11.92], [1.98, 0.0, 13.51], [0.0, 0.0, 14.86], [1.98, 1.98, 14.86], [0.0, 1.98, 16.21], [1.98, 0.0, 17.83], [0.0, 0.0, 19.09], [1.98, 1.98, 19.09], [0.0, 1.98, 20.36], [1.98, 0.0, 21.98], [0.0, 0.0, 23.32], [1.98, 1.98, 23.32], [0.0, 1.98, 24.67], [1.98, 0.01, 26.33], [0.0, 0.0, 27.59], [1.98, 1.98, 27.62], [3.96, 1.99, 28.88], [1.98, 0.01, 30.64], [1.98, 2.04, 31.56], [3.96, 3.95, 6.86], [0.0, 5.94, 7.65], [1.98, 3.97, 9.4], [0.0, 3.96, 10.64], [1.98, 5.95, 10.66], [0.0, 5.95, 11.92], [1.98, 3.96, 13.51], [0.0, 3.96, 14.86], [1.98, 5.95, 14.86], [0.0, 5.95, 16.21], [1.98, 3.96, 17.83], [0.0, 3.96, 19.09], [1.98, 5.95, 19.09], [0.0, 5.95, 20.36], [1.98, 3.96, 21.98], [0.0, 3.96, 23.32], [1.98, 5.95, 23.32], [0.0, 5.95, 24.67], [1.98, 3.96, 26.33], [-0.0, 3.95, 27.58], [1.98, 5.93, 27.58], [3.96, 5.95, 28.87], [1.98, 4.05, 30.54], [1.98, 6.01, 31.71], [3.96, 7.92, 6.86], [0.0, 9.9, 7.65], [1.98, 7.93, 9.4], [0.0, 7.93, 10.64], [1.98, 9.91, 10.66], [0.0, 9.91, 11.92], [1.98, 7.93, 13.51], [0.0, 7.93, 14.86], [1.98, 9.91, 14.86], [0.0, 9.91, 16.21], [1.98, 7.93, 17.83], [0.0, 7.93, 19.09], [1.98, 9.91, 19.09], [0.0, 9.91, 20.36], [1.98, 7.93, 21.98], [0.0, 7.93, 23.32], [1.98, 9.91, 23.32], [0.0, 9.91, 24.67], [1.98, 7.9, 26.29], [-0.0, 7.91, 27.53], [1.98, 9.9, 27.51], [3.96, 9.91, 28.76], [1.98, 7.89, 30.47], [1.98, 9.9, 31.28], [3.96, 11.88, 6.86], [0.0, 13.87, 7.65], [1.98, 11.89, 9.4], [0.0, 11.89, 10.64], [1.98, 13.88, 10.66], [0.0, 13.88, 11.92], [1.98, 11.89, 13.51], [0.0, 11.89, 14.86], [1.98, 13.88, 14.86], [0.0, 13.88, 16.21], [1.98, 11.89, 17.83], [0.0, 11.89, 19.09], [1.98, 13.88, 19.09], [0.0, 13.88, 20.36], [1.98, 11.89, 21.98], [0.0, 11.89, 23.32], [1.98, 13.88, 23.32], [0.0, 13.88, 24.67], [1.98, 11.9, 26.27], [0.0, 11.9, 27.5], [1.98, 13.88, 27.55], [3.96, 13.86, 28.83], [1.98, 11.9, 30.4], [1.98, 13.79, 31.59], [3.96, 15.85, 6.86], [0.0, 17.83, 7.65], [1.98, 15.86, 9.4], [0.0, 15.86, 10.64], [1.98, 17.84, 10.66], [0.0, 17.84, 11.92], [1.98, 15.86, 13.51], [0.0, 15.86, 14.86], [1.98, 17.84, 14.86], [0.0, 17.84, 16.21], [1.98, 15.86, 17.83], [0.0, 15.86, 19.09], [1.98, 17.84, 19.09], [0.0, 17.84, 20.36], [1.98, 15.86, 21.98], [0.0, 15.86, 23.32], [1.98, 17.84, 23.32], [0.0, 17.84, 24.67], [1.98, 15.86, 26.31], [0.0, 15.87, 27.56], [1.98, 17.85, 27.6], [3.96, 17.83, 28.85], [1.98, 15.76, 30.5], [1.98, 17.77, 31.46], [0.01, 13.5, 43.53], [1.99, 14.57, 42.05], [1.99, 12.33, 40.61], [0.01, 13.4, 37.72], [1.99, 14.49, 36.49], [0.01, 15.61, 35.02], [0.01, 13.48, 33.53], [1.99, 10.19, 43.53], [0.01, 11.26, 42.05], [0.01, 9.03, 40.61], [1.99, 10.13, 37.66], [0.01, 11.18, 36.36], [1.99, 12.32, 34.87], [1.99, 10.03, 33.74], [0.01, 6.89, 43.53], [1.99, 7.96, 42.05], [1.99, 5.72, 40.61], [0.01, 6.9, 37.78], [1.99, 7.84, 36.42], [0.01, 8.88, 34.88], [0.01, 6.62, 33.56], [1.99, 3.58, 43.53], [0.01, 4.65, 42.05], [0.01, 2.42, 40.61], [1.99, 3.63, 37.89], [0.01, 4.64, 36.55], [1.99, 5.58, 34.91], [1.99, 3.17, 33.92], [0.01, 0.28, 43.53], [1.99, 1.35, 42.05], [1.99, 18.94, 40.61], [0.01, 0.2, 38.03], [1.99, 1.29, 36.8], [0.01, 2.28, 35.28], [0.01, 0.08, 33.92], [1.99, 16.8, 43.53], [0.01, 17.87, 42.05], [0.01, 15.63, 40.61], [1.99, 16.67, 37.91], [0.01, 17.77, 36.69], [1.99, 18.92, 35.26], [1.99, 16.78, 33.86]], "largest_force_eV_per_A": 0.017}, "notes_on_the_results": {"warnings": ["LaCuOS's bare levels, and so the dipole, are those of its partly filled plane, and may be far from a real surface's. So may the line-up, where the crystals hardly bond.", "The Fermi level has reached r²SCAN's own valence band, whose carriers hold it back, so the barriers are less sure. The edges are read just behind the relaxed atoms."]}, "run_times": ["structure search with the learned potential PET-MAD and D3 (162 atoms): 217 s on 16 vCPUs (AMD EPYC).", "r²SCAN+rVV10 potentials and edges of a bulk crystal in our DFT code (8 atoms): 4 s on 16 vCPUs (AMD EPYC).", "HSE06 band edges of a bulk crystal in our DFT code (8 atoms): 9 s on 16 vCPUs (AMD EPYC).", "r²SCAN+rVV10 relaxation of a slab in our DFT code, 5 runs (42 to 162 atoms): 63 to 1,111 s each on 16 vCPUs (AMD EPYC, Intel Xeon).", "r²SCAN+rVV10 single point of a slab in our DFT code, 5 runs (42 to 162 atoms): 41 to 648 s each on 16 vCPUs (AMD EPYC, Intel Xeon)."]}